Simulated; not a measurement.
{"film": "amorphous In–W–Zn oxide (In:W:Zn = 3:1:2)", "defect": "an oxygen vacancy", "series": "Oxygen vacancies in amorphous In–W–Zn oxide (In:W:Zn = 3:1:2), from site to site", "method": "Plane-wave PAW DFT in our DFT code, at the one k-point (¼, ¼, ¼) and at the film's own fixed lattice. r²SCAN found the structures, with the middle of a smooth cutoff at 330 eV in the searches and then at 540 eV. HSE06, DD-PBE0 and HISS are single points at those structures, at 510 eV. DD-PBE0 has 1/ε∞ = 0.254 of exact exchange, by the film's calculated ε∞, and HISS is a double range-separated hybrid. An even number of electrons was relaxed without spin, and then tested for a lower magnetic state in r²SCAN, but in the hybrids' single points only at saddles with a narrow gap, and where W has about a fifth or more of r²SCAN's highest filled level. \"HSE06, relaxed\" is no single point, but has each structure converged again in HSE06. At each charge DFT relaxed starting structures about the site, and for a full shell that stayed there a learned potential proposed more. The lowest form at the site was taken, which needn't be the lowest in the cell. Where hops were searched, it then settled, step by step, into any lower minimum that it reaches with its electrons kept, either over less than 0.2 eV or, if that minimum is no hop away, by a way no higher than its lowest hop. Values are for the settled form unless they say otherwise. No search was made for single electrons on one or two W ions, which r²SCAN may not hold. A vacancy lies at that O site of the perfect film which is left over when all O are matched to those by the least movement, so it can move while trapped electrons stay on some of the same metals. An ionised one often settles at another site, and its main level then includes that move. Annealing, which wasn't done, would let an ionised one find lower sites and the glass close up further about it, and so raise its levels. Where no other start held two electrons, some moved metals or an O by 1 to 3 Å to make room for them, and how fast such a form arises is unknown. A hop moves an O or H by over 1.5 Å to another site, or changes what an H is bonded to. It keeps any trapped electrons at every minimum and saddle on its way, and in r²SCAN has a barrier back of at least 0.15 eV. Its barrier is r²SCAN's highest saddle over the start, with no zero-point energy or correction for images. Where it has several, those within 0.1 eV of that one were tested too, and some lower ones, as where its prefactor is large. Its rate adds the waiting time over any of them that lengthens the wait by a quarter or more in some method. An untested one may still be the slowest. A rate is along that one way, and counts no time in any minimum but the start. A hop's end may fall further. A single hop may be undone, so these aren't the activation energies of diffusion. Climbing-image nudged elastic bands (NEBs) ran towards the likeliest neighbouring minima. A saddle was sought at each hump, and any that converged was relaxed down both sides, until saddles, or NEBs with no hump, joined the two ends, or a few rounds had run. The lowest hops found are given, with each sort of end in turn. Rates are from harmonic transition-state theory with quantum modes and no thermal expansion, times Skodje and Truhlar's tunnelling factor for a parabolic barrier. A prefactor is one saddle's rate divided by exp(−barrier/kT), so it includes the zero-point energy, which the barrier leaves out. Every method's rate has r²SCAN's prefactor, in which any other mode within 15 cm⁻¹ of zero counts as 15. The modes are the whole cell's, at the lower cutoff. Structures and charges are r²SCAN's. A metal counts as bonded to O and to H within 2.65 and 2.45 Å for In, 2.55 and 2.25 Å for W and 2.5 and 2.25 Å for Zn. A bond to O is broken or made if it passes that by 0.15 Å on both sides. Coordinates are in Å from the O, the vacant site, the H or the middle of two H.", "film's_making": "The film is modelled by 6 cubic and periodic cells of 155 atoms, with no surface and no hydrogen of their own. They're fully oxidised (In at +3, W at +6, Zn at +2), so no cation dopes them, and they have no carriers. A learned potential cooled each from a melt, at 30 K/ps from 1,900 to 700 K, at no pressure. Its cations began mixed at random, and cells so small can't show whether they would separate. r²SCAN relaxed the cells to zero pressure, though a cube keeps a shear stress, mostly of 1 to 2 GPa, and aged them: it put a vacancy (neutral, and +2) or a proton at each O, or a hydride beside each metal atom, relaxed, undid that and relaxed again, and kept forms that were over 0.04 eV lower with no O–O or metal–metal bond. A wider search can still find lower ones. A sputtered or ALD film isn't made so, and its structure may differ.", "known_errors": "A random sample of defects was repeated, across some tens of amorphous oxides of In or Sn with various other cations. At the same structures, 55 r²SCAN barriers differed in VASP by 0.04 eV (root mean square; 5% of their mean). Against the RPA at the same structures, 227 barriers differed by 14% of their mean in r²SCAN, 8% in HSE06, 7% in DD-PBE0 and 18% in HISS (root mean squares). On average r²SCAN's were 7% lower, and HISS's 7% higher. The following tests are of the same methods in amorphous In–Ga–Zn oxides, and not in this film. At 34 sites r²SCAN's search was repeated with twice the effort and another seed. Of their 50 lowest barriers, 37 stayed within 0.05 eV. The rest moved by a median of 24%, and three several-fold, mostly as the defect began in another form. At the full cutoff and with opposite finite differences, 12 hops' r²SCAN prefactors moved by 0.08 of a decade (root mean square; 20%), but the harmonic approximation itself wasn't tested. Converged again in cells eight times as large, in r²SCAN at the lower cutoff, 61 barriers moved by 0.10 eV (root mean square; 12% of their mean), and most where the defect rearranges the film widely. Nine more had saddles whose filled level lay over r²SCAN's conduction edge or within 0.3 eV of it, and at least four of those ionised. Even with their electrons kept at the defect, the nine fell by 25% on average (17% in HSE06 at those structures), and two by over 75%. ", "lab_check": "Nothing that this method gives for defects in this film has been checked against measurements. Against six measured amorphous oxides with Sn or Mg, HSE06's gaps were on average 31% too narrow, and HISS's and DD-PBE0's 12 and 15% off (root mean squares). What follows is of the same method in oxides of In, Ga and Zn alone. We found no measured barrier or rate that is known to be this defect's, so these values are unchecked. Models of films' anneals and transistors' drift that were built on like calculations have missed their tests against measurements.", "cell": {"atoms": "In30 W10 Zn20 O95", "side_Å": 12.56, "film's_density_g/cm³": 6.67}, "site": "cell 5, site 118 (InZn3), an O that was chosen at random, apart from its cell's others", "charges": [{"charge": "+2", "start": {"vacant_O_site_in_the_perfect_film,_which_isn't_the_chosen_one": {"its_metals_(and_how_many_O_each_has)": "W at 1.77 Å (6 O), Zn at 2.44 Å (5 O), In at 2.46 Å (6 O)", "Bader_charge_e": -1.05, "electron's_potential_energy_over_the_mean_at_O_eV": -0.22}}, "search": "23 relaxations at neighbouring places, 29 NEBs and 36 saddles", "hops": [{"hop": "the vacancy moves", "saddles_on_the_way": 1, "film's_change": {"furthest_move": "O by 1.67 Å", "move_over_0.5_Å": "3 O and 1 W", "bonds_broken": "1 In–O and 2 Zn–O", "bonds_made": "1 W–O and 2 Zn–O"}, "saddle": {"its_unstable_mode_moves_most": "O", "moving_O's_metals": "Zn at 1.95 Å (4 O), In at 2.05 Å (5 O), Zn at 2.08 Å (4 O)", "atoms_within_3.5_Å_of_the_moving_O_xyz": "O 0.00 0.00 0.00; Zn 1.41 0.16 1.34; In -1.20 -1.65 -0.19; Zn 1.10 0.44 -1.71; O 1.54 1.91 0.35; W -0.22 2.65 0.19; O -0.20 1.93 -1.86; O 0.44 -2.68 1.03; O -2.32 -0.88 -1.77; Zn -1.71 0.73 -2.46; O 2.79 -0.48 -1.35; In 2.21 -2.37 -0.23; O 0.84 -0.15 3.17; O -2.08 2.59 0.10; O 3.01 -1.05 1.24", "imaginary_wavenumber_cm⁻¹": 58}, "end": {"metals_about_the_emptied_site": "In2Zn2"}, "end_over_the_start_eV": {"r²SCAN": 0.2, "HSE06": 0.34, "DD-PBE0": 0.36, "HISS": 0.6}, "barrier_eV": {"r²SCAN": 0.4, "HSE06": 0.46, "DD-PBE0": 0.47, "HISS": 0.67, "HSE06, relaxed": 0.47}, "barrier's_range_across_methods": {"eV": 0.27, "percent_of_their_mean": 55}, "zero-point_change_eV": -0.07, "rates": {"100 °C": {"prefactor_THz": 180.0, "log10_of_the_rate_per_second": {"r²SCAN": 8.9, "HSE06": 8.1, "DD-PBE0": 7.9, "HISS": 5.2, "HSE06, relaxed": 7.9}, "range_in_decades": 3.7}, "250 °C": {"prefactor_THz": 130.0, "log10_of_the_rate_per_second": {"r²SCAN": 10.3, "HSE06": 9.7, "DD-PBE0": 9.6, "HISS": 7.7, "HSE06, relaxed": 9.6}, "range_in_decades": 2.6}, "400 °C": {"prefactor_THz": 120.0, "log10_of_the_rate_per_second": {"r²SCAN": 11.1, "HSE06": 10.6, "DD-PBE0": 10.6, "HISS": 9.1, "HSE06, relaxed": 10.5}, "range_in_decades": 2.0}}, "notes": ["At the end, relaxing in HSE06 led to another structure, with a move of 0.7 Å, so that has no value."]}, {"hop": "the vacancy moves", "saddles_on_the_way": 4, "film's_change": {"furthest_move": "O by 2.74 Å", "move_over_0.5_Å": "8 O, 1 W and 2 Zn", "bonds_broken": "1 In–O and 6 Zn–O", "bonds_made": "2 In–O and 5 Zn–O"}, "saddle": {"its_unstable_mode_moves_most": "O", "moving_O's_metals": "W at 1.81 Å (5 O), Zn at 1.99 Å (4 O), Zn at 2.39 Å (5 O)", "atoms_within_3.5_Å_of_the_moving_O_xyz": "O 0.00 0.00 0.00; W -1.13 -0.46 -1.34; Zn 1.96 0.34 -0.02; Zn -0.19 1.76 1.61; O 1.63 0.47 1.94; O -0.32 1.22 -2.26; O -1.46 -2.08 -0.71; O 1.72 2.15 -0.77; Zn 0.65 -2.93 -0.08; O -2.75 0.29 -1.19; O -2.78 0.21 1.81; O -0.78 -1.13 -3.11; O 0.19 -2.95 1.75", "imaginary_wavenumber_cm⁻¹": 91}, "end": {"metals_about_the_emptied_site": "WZn"}, "end_over_the_start_eV": {"r²SCAN": 0.29, "HSE06": 0.28, "DD-PBE0": 0.29, "HISS": 0.3, "HSE06, relaxed": 0.29}, "barrier_eV": {"r²SCAN": 0.81, "HSE06": 0.85, "DD-PBE0": 0.87, "HISS": 0.96, "HSE06, relaxed": 0.85}, "barrier's_range_across_methods": {"eV": 0.15, "percent_of_their_mean": 18}, "zero-point_change_eV": -0.04, "other_saddles_that_slow_it": [{"over_r²SCAN's_highest_eV": {"r²SCAN": -0.19, "HSE06": -0.27, "DD-PBE0": -0.28, "HISS": -0.44}, "imaginary_wavenumber_cm⁻¹": 81, "zero-point_change_eV": 0.0, "prefactor_THz": {"100 °C": 8.8, "250 °C": 9.5, "400 °C": 9.7}}], "rates": {"100 °C": {"prefactor_THz": 88.0, "log10_of_the_rate_per_second": {"r²SCAN": 3.0, "HSE06": 2.4, "DD-PBE0": 2.2, "HISS": 0.9, "HSE06, relaxed": 2.4}, "range_in_decades": 2.0}, "250 °C": {"prefactor_THz": 79.0, "log10_of_the_rate_per_second": {"r²SCAN": 6.0, "HSE06": 5.7, "DD-PBE0": 5.5, "HISS": 4.6, "HSE06, relaxed": 5.7}, "range_in_decades": 1.4}, "400 °C": {"prefactor_THz": 75.0, "log10_of_the_rate_per_second": {"r²SCAN": 7.7, "HSE06": 7.5, "DD-PBE0": 7.4, "HISS": 6.7, "HSE06, relaxed": 7.5}, "range_in_decades": 1.0}}, "notes": ["Its rates count the other saddle given too, while the barrier and the prefactor beside them are those of r²SCAN's highest alone. A height over it is from single points at both saddles, as the search left them, with spin tested only at a narrow gap. Relaxed HSE06 takes HSE06's."]}, {"hop": "the vacancy moves", "saddles_on_the_way": 1, "film's_change": {"furthest_move": "O by 3.10 Å", "move_over_0.5_Å": "7 O, 2 In and 1 W", "bonds_broken": "5 In–O, 1 W–O and 1 Zn–O", "bonds_made": "2 In–O and 4 Zn–O"}, "saddle": {"its_unstable_mode_moves_most": "O", "moving_O's_metals": "W at 1.82 Å (5 O), Zn at 1.94 Å (4 O)", "atoms_within_3.5_Å_of_the_moving_O_xyz": "O 0.00 0.00 0.00; W -1.69 -0.60 0.30; Zn 1.49 0.02 1.24; O 0.64 0.77 -2.25; O 1.58 1.88 0.35; O -1.91 0.84 1.48; O -1.51 -1.30 -1.65; W 0.60 2.21 -1.22; O -1.48 -1.97 1.36; O 2.98 -1.10 0.95; Zn -0.05 -2.74 -1.91; O 1.11 -0.10 3.15; O -0.60 3.39 -0.34; Zn -0.91 1.52 3.00", "imaginary_wavenumber_cm⁻¹": 115}, "end": {"metals_about_the_emptied_site": "In2W"}, "end_over_the_start_eV": {"r²SCAN": -0.23, "HSE06": -0.29, "DD-PBE0": -0.29, "HISS": -0.17, "HSE06, relaxed": -0.28}, "barrier_eV": {"r²SCAN": 1.33, "HSE06": 1.34, "DD-PBE0": 1.35, "HISS": 1.54, "HSE06, relaxed": 1.3}, "barrier's_range_across_methods": {"eV": 0.24, "percent_of_their_mean": 17}, "zero-point_change_eV": -0.05, "rates": {"100 °C": {"prefactor_THz": 890.0, "log10_of_the_rate_per_second": {"r²SCAN": -3.1, "HSE06": -3.1, "DD-PBE0": -3.3, "HISS": -5.9, "HSE06, relaxed": -2.6}, "range_in_decades": 3.2}, "250 °C": {"prefactor_THz": 830.0, "log10_of_the_rate_per_second": {"r²SCAN": 2.1, "HSE06": 2.0, "DD-PBE0": 1.9, "HISS": 0.1, "HSE06, relaxed": 2.4}, "range_in_decades": 2.3}, "400 °C": {"prefactor_THz": 800.0, "log10_of_the_rate_per_second": {"r²SCAN": 4.9, "HSE06": 4.9, "DD-PBE0": 4.8, "HISS": 3.4, "HSE06, relaxed": 5.2}, "range_in_decades": 1.8}}}]}, {"charge": "0", "start": {"vacant_O_site_in_the_perfect_film": {"its_metals_(and_how_many_O_each_has)": "Zn at 1.96 Å (4 O), Zn at 1.97 Å (5 O), Zn at 2.00 Å (4 O), In at 2.21 Å (6 O)", "Bader_charge_e": -1.28, "electron's_potential_energy_over_the_mean_at_O_eV": -0.08}, "trapped_electrons": {"of_the_highest_filled_level": "Zn with 3 O has 24% (and gains 0.69 e), Zn with 3 O has 11% (and gains 0.23 e), In with 4 O has 9% (and gains 0.32 e)", "closest_of_those_metals": "Zn–Zn at 2.54 Å, against 2.92 in the perfect film"}}, "search": "15 relaxations at neighbouring places, 36 NEBs and 38 saddles", "ionising": "It can give electrons to the conduction band. In r²SCAN the lowest such way found has its top 0.90 eV over the start. That is only an upper bound, and has no rate, since the band lies well over its true edge at this k-point. That way is lower than any hop that was found at this charge, so in r²SCAN it would probably ionise first.", "hops": [{"hop": "the vacancy moves", "saddles_on_the_way": 6, "film's_change": {"furthest_move": "O by 3.32 Å", "move_over_0.5_Å": "12 O, 1 W, 3 Zn and 3 In", "bonds_broken": "8 In–O, 2 W–O and 2 Zn–O", "bonds_made": "9 In–O, 1 W–O and 6 Zn–O"}, "saddle": {"its_unstable_mode_moves_most": "O", "moving_O's_metals": "Zn at 1.96 Å (4 O), Zn at 1.96 Å (4 O), In at 2.18 Å (4 O), In at 2.27 Å (6 O)", "atoms_within_3.5_Å_of_the_moving_O_xyz": "O 0.00 0.00 0.00; Zn -1.63 1.08 -0.02; Zn -0.43 -1.09 -1.57; In 0.30 -1.63 1.41; In 1.23 1.91 -0.09; O 0.42 -2.60 -0.58; O -0.58 2.49 0.91; O -2.42 -1.06 -0.96; O 1.55 1.35 2.21; O 3.13 1.04 -0.34; In -0.55 1.59 2.95; Zn 0.46 1.04 -3.23; O 2.23 -1.47 2.26", "imaginary_wavenumber_cm⁻¹": 147}, "end": {"trapped_electrons": {"of_the_highest_filled_level": "In with 3 O has 33% (and gains 0.89 e), In with 5 O has 7% (and gains 0.20 e)", "closest_of_those_metals": "In–In at 3.07 Å, against 3.46 in the perfect film"}, "metals_about_the_emptied_site": "In3Zn"}, "end_over_the_start_eV": {"r²SCAN": -0.93, "HSE06": -0.8, "DD-PBE0": -0.79, "HISS": -0.54, "HSE06, relaxed": -0.79}, "barrier_eV": {"r²SCAN": 1.14, "HSE06": 1.47, "DD-PBE0": 1.53, "HISS": 2.04, "HSE06, relaxed": 1.49}, "barrier's_range_across_methods": {"eV": 0.9, "percent_of_their_mean": 59}, "zero-point_change_eV": -0.1, "rates": {"100 °C": {"prefactor_THz": 25.0, "log10_of_the_rate_per_second": {"r²SCAN": -2.0, "HSE06": -6.4, "DD-PBE0": -7.2, "HISS": -14.1, "HSE06, relaxed": -6.7}, "range_in_decades": 12.2}, "250 °C": {"prefactor_THz": 15.0, "log10_of_the_rate_per_second": {"r²SCAN": 2.2, "HSE06": -1.0, "DD-PBE0": -1.5, "HISS": -6.5, "HSE06, relaxed": -1.2}, "range_in_decades": 8.7}, "400 °C": {"prefactor_THz": 12.0, "log10_of_the_rate_per_second": {"r²SCAN": 4.6, "HSE06": 2.1, "DD-PBE0": 1.6, "HISS": -2.2, "HSE06, relaxed": 1.9}, "range_in_decades": 6.7}}}], "notes": ["The search went on past any minimum in which its electrons stayed on the same two metals, or in the same lone pair of a Sn, Sb or Ge, and counted that as its own site."]}], "note_on_the_runs": "A run of rough relaxations has up to four, with the time of all and the steps of the longest.", "run_times": ["rough r²SCAN relaxations of a search, in our DFT code, 12 runs (154 atoms): 275 to 1,627 s each on 4 vCPUs (AMD EPYC, Intel Xeon).", "rough r²SCAN bands, with their saddles and descents, in our DFT code, 65 runs (154 atoms): 313 to 10,643 s each on 4 vCPUs (AMD EPYC, Intel Xeon).", "r²SCAN saddle search and single point, in our DFT code, 5 runs (154 atoms): 421 to 961 s each on 8 vCPUs (Intel Xeon).", "single points in HSE06, DD-PBE0, HISS, with the search for lower states, in our DFT code, 8 runs (154 atoms): 41 to 319 s each on one H100.", "HSE06 saddle search and single point, in our DFT code, 4 runs (154 atoms): 38 to 68 s each on one H100.", "r²SCAN relaxation and single point, in our DFT code, 4 runs (154 atoms): 360 to 694 s each on 8 vCPUs (Intel Xeon).", "HSE06 relaxation and single point, in our DFT code, 4 runs (154 atoms): 22 to 31 s each on one H100.", "the whole cell's rough r²SCAN force constants, by finite differences, in our DFT code, 7 runs (154 atoms): 170 to 200 s each on one H100.", "single points in r²SCAN, HSE06, DD-PBE0, HISS, with the search for lower states, in our DFT code, 2 runs (154 atoms): 45 to 51 s each on one H100."]}